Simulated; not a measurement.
{"formula": "Na8SiSb4", "space_group": "Fd-3m", "property": "orbital make-up of the electronic states", "method": {"name": "r²SCAN+rVV10, with Löwdin's projections of the states", "program": "our DFT code", "known_error": "In our tests on 61 crystals, our DFT code and VASP agreed within 0.05 eV on a centre and 1 point on a share nine times in ten, but another choice of orbitals often changes a share by 10 to 60% of itself, and typically moves a centre by 0.1 eV, or by 0.3 for an early metal's d and 0.7 for a metal's p."}, "notes": ["Our DFT code projects the states on free atoms' orbitals, made orthogonal by Löwdin's method, and our own script averages over energy, so counts and shares are approximate.", "A shell's centre is the mean energy of the middle 80% of its filled states, over all its element's atoms, and its marks are the means around their 10% and 90% points. Its count includes its share of the bonds, so a formally empty shell has one too.", "Energies are from the valence-band top, and states are counted down to −17 eV. A shell may have gaps between its marks, so its centre is a mean and needn't be a level. Weight in a distant band can pull a mark far out, and the centre too.", "The shares of the highest filled and the lowest empty state are means over any states that are degenerate with them. Those within 0.3 eV can differ, since a flatter band nearby can outweigh that state.", "These states are calculated without spin–orbit coupling, which would split Sb 5p.", "The remaining notes are on the crystal's structure and ground state.", "With spin–orbit coupling a gap in r²SCAN+rVV10 is usually too narrow, so it needn't be nearer the real one than the gap without."], "caution": "Some of these results are doubtful; see the notes after them.", "values": {"filled_shells": {"Si 3p": {"electrons_per_atom": 2.7, "centre_eV": null, "lower_mark_eV": null, "upper_mark_eV": -1.9}, "Sb 5s": {"electrons_per_atom": 1.7, "centre_eV": -8.18, "lower_mark_eV": -9.6, "upper_mark_eV": -4.8}, "Sb 5p": {"electrons_per_atom": 4.4, "centre_eV": -1.25, "lower_mark_eV": -3.2, "upper_mark_eV": -0.2}}, "shares_within_0.3_eV_of_the_valence_band_top_percent": {"Sb 5p": 95, "the rest": 4}, "shares_within_0.3_eV_of_the_conduction_band_bottom_percent": {"Sb 5p": 30, "Sb 5s": 4, "Si 3p": 1, "the rest": 64}, "shares_of_the_highest_filled_state_percent": {"Sb 5p": 97, "the rest": 3}, "shares_of_the_lowest_empty_state_percent": {"Sb 5p": 22, "Sb 5s": 8, "the rest": 70}}, "structure": {"origin_choice": 2, "cell": {"a": 14.468}, "sites": [["Na", "16c", 0, 0, 0], ["Na", "48f", 0.3976, 0.125, 0.125], ["Si", "8a", 0.125, 0.125, 0.125], ["Sb", "32e", 0.2306, 0.2306, 0.2306]], "relaxed_in": "r²SCAN+rVV10", "starting_structure": "a guess, made by putting other elements into another crystal's structure, and relaxing or resizing it with learned potentials"}, "ground_state": {"method": "r²SCAN+rVV10", "program": "our DFT code", "energy_above_hull_meV_per_atom": 3, "magnetic_order": "none"}, "notes_on_the_results": {"notes": ["Part of Si 3p lies far down, among the s bands, which pull its lower mark down to −8.4 eV, and can pull its centre too, which comes out at −3.93 eV, so neither is given as a value.", "The rest of the states lies in shells that aren't named, such as most elements' outer s, or in no orbital, as between the atoms. At the conduction-band bottom it is so large that the named shells are a poor description. Most metals' empty p shells aren't projected on, so their neighbours' counts and shares take in part of that weight.", "The remaining notes are on the crystal's structure and ground state.", "The ground state's band edges weren't searched for again with spin–orbit coupling, so its gap with that may be too wide.", "In r²SCAN+rVV10, a gap as narrow as this crystal's is often half the real one, or less."]}, "run_times": {"this_property": ["Our DFT code, r²SCAN+rVV10 single point with density of states (26 atoms, 4×4×4 k-mesh, 7×7×7 k-mesh for the density of states): 49 s on 16 vCPUs (Intel Xeon)."]}}